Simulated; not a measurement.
{"formula": "Ti2Au3", "space_group": "P4/nmm", "property": "plasma frequency and Fermi velocity", "method": {"name": "r²SCAN", "program": "The DFT code and BoltzTraP2 26.3.1", "known_error": "In our tests on 28 metals, its plasma frequencies missed the measured ones by 13% in the median and were mostly too high, most of all in the magnets Fe and FeSn, at 1.7 and 2.6 times the measured."}, "notes": ["BoltzTraP2 interpolated the bands from 450 irreducible k-points. The sums over the Fermi surface are at 300 K, without spin–orbit coupling. The plasma frequency is Drude's, unscreened. All electrons are taken to have one mean free path λ, which isn't calculated. Correlations that make electrons heavier are left out.", "These are the figures of the magnetic order that is given, and can change much with that order.", "The remaining notes are on the crystal's structure and ground state.", "r²SCAN can give a metal moments that are too large, or that the real one lacks, and can choose the wrong order."], "caution": "The crystal's structure or ground state is in some doubt; see the notes after the results.", "values": {"plasma_frequency_eV": 2.49, "rms_fermi_velocity_1e5_m_per_s": 3.09, "resistivity_times_mean_free_path_1e-16_ohm_m2": 26.6, "lowest_plasma_frequency_eV": 1.01, "highest_plasma_frequency_eV": 2.97, "resistivity_times_mean_free_path_along_best_axis_1e-16_ohm_m2": 19.0, "resistivity_times_mean_free_path_along_worst_axis_1e-16_ohm_m2": 141}, "structure": {"origin_choice": 2, "cell": {"a": 3.39, "c": 14.664}, "sites": [["Ti", "2c", 0.25, 0.25, 0.056], ["Ti", "2c", 0.25, 0.25, 0.6486], ["Au", "2c", 0.25, 0.25, 0.2549], ["Au", "2c", 0.25, 0.25, 0.4487], ["Au", "2c", 0.25, 0.25, 0.8525]], "relaxed_in": "r²SCAN", "starting_structure": "a guess, made by putting other elements into another crystal's structure, and relaxing or resizing it with learned potentials"}, "ground_state": {"method": "r²SCAN", "program": "dft", "energy_above_hull_meV_per_atom": 8, "magnetic_order": "antiferromagnetic"}, "notes_on_the_results": {"notes": ["The plasma frequency is 2.97 eV in the ab plane and 1.01 along c, with a root mean square of 2.49. On their own k-mesh, these sums have 0.42 states per eV and atom at the Fermi level.", "The resistivity times λ is 19.0 × 10⁻¹⁶ Ω m² in the ab plane and 141 along c, with a harmonic mean of 26.6.", "The remaining notes are on the crystal's structure and ground state.", "Learned potentials relaxed some other structures of this formula and put them higher, and DFT didn't calculate them, so one may still be lower."]}, "run_times": {"this_property": ["r²SCAN single point with band energies, 8 runs (20 atoms, 256 k-points, spin-polarised): from 32 s (bands at 42 k-points) to 2.5 min (bands at 320 k-points) on 16 vCPUs (AMD EPYC), summing to 12 min.", "BoltzTraP2, band interpolation and Boltzmann transport, 4 runs (20 atoms, 20 bands): from 4 s (198 irreducible k-points) to 8 s (450 irreducible k-points) on 4 vCPUs (AMD EPYC), summing to 22 s.", "Together these used 3.3 vCPU-hours."]}}